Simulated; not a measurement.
{"material": "Ccce AuSn₄(010) on Pnnm FeSe₂(010)", "family": "metals on semiconductors and insulators", "design": {"substrate": "FeSe2", "film": "AuSn4", "fit": 1}, "method": "One abrupt interface between two stoichiometric slabs in vacuum, at 0 K, with the film strained to the substrate. Indices are on the axes of each space group's standard setting. Each crystal was relaxed beforehand in r²SCAN+rVV10 in VASP. The learned potential PET-MAD ranked its faces and endings, and with D3 chose the arrangement, and but for magnetic metals and some other magnets set the film's thinning and inner displacements and each slab's far face, which DFT holds as they are. r²SCAN+rVV10 in our DFT code (PAW, 480 eV, dipole correction) relaxed up to 6 Å on each side of the interface, and the same atoms of each slab alone, for up to three pairs of endings. The values are those of the pair with the highest work of separation less the cost of its two cuts, which is the potential's less what the bare slabs gain in DFT. Band edges are those of the unstrained bulk crystals in HSE06, plus any spin–orbit shift, lined up by the atoms' potentials in each slab's middle, and followed to the interface along any field there. The spin–orbit shifts of FeSe₂ are from r²SCAN in VASP.", "check_against_measurements": {"summary": "The barriers were compared with published measurements on 249 pairs, whatever face was measured and with a pair's two barriers related by its measured gap, and were 0.45 eV off for electrons and 0.53 for holes (root mean square), with the largest misses on wide gaps. Their differences between two substrates under one metal beat predicting none, though for electrons only narrowly without the gaps of over 5 eV, but those between two metals on one substrate didn't: they were 0.44 eV off against 0.38, though 70% of those measured at 0.2 eV or more had the right sign. The works were compared with those of 62 pairs, mostly from liquid drops on ceramics or glass and then raised by 28% (the median by which the solid metals' calculated surface energies exceed their liquids' measured surface tensions), and were 0.76 J/m² too high on average, most of all on nitrides, SiC and diamond, and their differences were worse than predicting none (1.04 against 0.54 J/m²). The dipole is unchecked. Where two metals' barriers were calculated to differ by 0.65 eV or more, the measured difference was typically a third of that, so a ranking of metals is the calculation's, and may not hold in real contacts. The 25 electron barriers that were calculated at 0.6 eV or less, with 1.5 eV or more for holes, were 0.5 eV too low on average. About a fifth of the library was added after this comparison: most of its magnets, ordered alloys and semimetals, every crystal of over 24 atoms, and those with Pr, Nd or a noble gas. Eleven electron barriers with those metals, seven of them Cr's, were then 0.77 eV off, or 0.43 without Cr on BN, which was 2.2 eV too low. Three more were stopped unfinished.", "properties": {"electron barrier": {"bar": "missed, with an error in a change of substrate of 0.63 eV, against a bar of 0.40 and 1.31 for predicting no change", "least_change_taken_as_resolved": "0.65 eV"}, "hole barrier": {"bar": "missed, with an error in a change of substrate of 0.80 eV, against a bar of 0.40 and 1.71 for predicting no change", "least_change_taken_as_resolved": "0.8 eV"}}, "failed": {"a barrier's change between two metals on one substrate": "an error of 0.44 eV, against a bar of 0.40 and 0.38 for predicting no change", "work of separation": "an error in a change of 1.04 J/m², against a bar of 0.45 and 0.54 for predicting no change"}}, "known_limit": "Against measurements of liquid metals on crystals with a gap, this method's works of separation did worse than predicting no change. They are those of ideal, clean faces, and can be many times the measured ones, above all on diamond, SiC and nitrides.", "warnings": ["Nothing tests how far the two crystals would react in time, or whether this interface could be grown. Other faces, endings or oxygen contents can give very different values."], "caution": "Some of these results are doubtful; see the notes after them.", "substrate": {"formula": "FeSe2", "space_group": "Pnnm", "lattice_lengths_A": [4.77, 5.745, 3.572], "face": "(010)", "cells_in_the_ending": 1, "outer_planes_before_relaxing": "Se, Fe at 0.8 Å, Se at 1.5 Å, Se at 2.9 Å", "on_the_relaxed_bare_face": "each element's outermost atom lies at a depth of 0.0 Å for Se and 0.9 Å for Fe", "hse06_gap_eV": 1.55, "r2scan_rvv10_gap_without_spin_orbit_coupling_eV": 0.79, "spin_orbit_coupling_included": true, "bare_ionisation_energy_eV": 5.53, "bare_electron_affinity_eV": 3.98}, "film": {"formula": "AuSn4", "space_group": "Ccce", "lattice_lengths_A": [6.533, 11.803, 6.516], "face": "(010)", "cells_in_the_ending": 1, "outer_planes_before_relaxing": "Au, Sn₄ at 1.5 Å (the cut goes through a plane of Au₂, and leaves it partly filled, with Au)", "on_the_relaxed_bare_face": "each element's outermost atom lies at a depth of 0.0 Å for Au and 0.2 Å for Sn", "note": "The lattice lengths are the unstrained crystal's, and the bare levels the strained film's.", "bare_work_function_eV": 4.49}, "fit": "3 cells of AuSn₄(010) on 8 of FeSe₂(010), with [101] along [100], in 136.3 Å² and 252 atoms; the film is strained by +3.5% and +3.2% in the plane and −3.9% along its normal", "values": {"electron_barrier_eV": 1.04, "hole_barrier_eV": 0.51, "work_of_separation_J_per_m2": 0.85, "shortest_distance_across_A": 2.54, "interface_dipole_eV": -0.53}, "standard_errors": {"electron_barrier_eV": 0.2, "hole_barrier_eV": 0.2, "interface_dipole_eV": 0.2}, "definitions": {"electron_barrier_eV": "The substrate's conduction edge less the Fermi level.", "hole_barrier_eV": "The Fermi level less the substrate's valence edge.", "work_of_separation_J_per_m2": "The energy to part the interface into two relaxed slabs, with the film still strained.", "shortest_distance_across_A": "The shortest distance between an atom of the substrate and one of the film.", "interface_dipole_eV": "How far joining raises the film's levels against the substrate's, from where a common vacuum level puts them.", "standard_errors": "Rough allowances for tied endings, a field in a slab, charge in r²SCAN's bands or a semimetal's gap on the k-mesh. They aren't statistical, and leave out the method's own error."}, "search": ["the learned potential PET-MAD, with D3's dispersion, relaxed 32 placings, and has a work of separation of 0.82 J/m² for this one", "FeSe₂ ends, before relaxing and in one cell of its face, in Se, Fe at 0.8 Å, Se at 1.5 Å, Se at 2.9 Å", "AuSn₄ ends, before relaxing and in one cell of its face, in Au, Sn₄ at 1.5 Å (the cut goes through a plane of Au₂, and leaves it partly filled, with Au)"], "other_endings": [], "bonding": "shortest distance across 2.54 Å (Au–Se, the film's atom first); contacts within 1.17 times their covalent radii and 0.7 Å of both atoms' shortest: Au–Se 2.2 per nm² at 2.54–2.69 Å, Sn–Fe 5.9 per nm² at 2.60–2.76 Å, Sn–Se 2.9 per nm² at 2.69–2.83 Å", "structure": {"cell_A": [[0.0, 9.541, 0.0], [-14.287, -4.77, 0.0], [0.0, 0.0, 46.08]], "symbols": "Se Fe Se Se Fe Se Se Fe Se Se Fe Se Se Fe Se Se Fe Se Se Fe Se Se Fe Se Se Fe Se Se Fe Se Se Fe Se Se Fe Se Se Fe Se Se Fe Se Se Fe Se Se Fe Se Se Fe Se Se Fe Se Se Fe Se Se Fe Se Se Fe Se Se Fe Se Se Fe Se Se Fe Se Se Fe Se Se Fe Se Se Fe Se Se Fe Se Se Fe Se Se Fe Se Se Fe Se Se Fe Se Se Fe Se Se Fe Se Se Fe Se Se Fe Se Se Fe Se Se Fe Se Se Fe Se Se Fe Se Se Fe Se Se Fe Se Se Fe Se Se Fe Se Se Fe Se Se Fe Se Se Fe Se Se Fe Se Se Fe Se Se Fe Se Se Fe Se Se Fe Se Se Fe Se Se Fe Se Se Fe Se Se Fe Se Se Fe Se Se Fe Se Se Fe Se Se Fe Se Se Fe Se Se Fe Se Se Fe Se Se Fe Se Au Sn Sn Sn Sn Sn Sn Sn Sn Au Au Sn Sn Sn Sn Sn Sn Sn Sn Au Au Sn Sn Sn Sn Sn Sn Sn Sn Au Au Sn Sn Sn Sn Sn Sn Sn Sn Au Au Sn Sn Sn Sn Sn Sn Sn Sn Au Au Sn Sn Sn Sn Sn Sn Sn Sn Au", "substrate_atoms": 192, "positions_from_the_learned_potential_A": [[-10.72, 3.74, 6.68], [-8.93, 2.48, 7.58], [-10.72, 1.02, 8.15], [-8.93, 3.42, 9.58], [-10.72, -0.01, 10.34], [-8.93, 1.37, 11.09], [-10.71, 3.75, 12.45], [-8.93, 2.39, 13.2], [-10.71, 1.02, 13.95], [-8.93, 3.4, 15.33], [-10.71, -0.0, 16.08], [-8.93, 1.37, 16.83], [-10.71, 3.75, 18.2], [-8.93, 2.39, 18.95], [-10.71, 1.02, 19.7], [-8.93, 3.4, 21.07], [-10.71, -0.0, 21.82], [-8.93, 1.37, 22.57], [-10.72, 3.75, 23.94], [-8.93, 2.38, 24.67], [-10.71, 1.02, 25.42], [-8.92, 3.41, 26.79], [-10.69, 0.04, 27.46], [-8.94, 1.39, 28.31], [-10.72, -1.03, 6.68], [-8.93, -2.29, 7.58], [-10.72, 5.79, 8.15], [-8.93, -1.35, 9.58], [-10.72, 4.76, 10.34], [-8.93, 6.14, 11.09], [-10.71, -1.02, 12.45], [-8.93, -2.39, 13.2], [-10.71, 5.79, 13.95], [-8.93, -1.37, 15.33], [-10.71, 4.77, 16.08], [-8.93, 6.14, 16.83], [-10.71, -1.02, 18.2], [-8.93, -2.39, 18.95], [-10.71, 5.79, 19.7], [-8.93, -1.37, 21.07], [-10.71, 4.77, 21.82], [-8.93, 6.14, 22.57], [-10.72, -1.02, 23.93], [-8.92, -2.38, 24.68], [-10.71, 5.79, 25.41], [-8.9, -1.33, 26.83], [-10.69, 4.79, 27.49], [-8.92, 6.11, 28.23], [-7.14, 3.74, 6.68], [-5.36, 2.48, 7.58], [-7.14, 1.02, 8.15], [-5.36, 3.42, 9.58], [-7.14, -0.01, 10.34], [-5.36, 1.37, 11.09], [-7.14, 3.75, 12.45], [-5.36, 2.39, 13.2], [-7.14, 1.02, 13.95], [-5.36, 3.4, 15.33], [-7.14, 0.0, 16.08], [-5.36, 1.37, 16.83], [-7.14, 3.75, 18.2], [-5.36, 2.39, 18.95], [-7.14, 1.02, 19.7], [-5.36, 3.4, 21.07], [-7.14, 0.0, 21.82], [-5.36, 1.37, 22.57], [-7.14, 3.75, 23.93], [-5.35, 2.38, 24.7], [-7.14, 1.03, 25.43], [-5.36, 3.41, 26.87], [-7.14, 0.04, 27.52], [-5.35, 1.32, 28.35], [-7.14, -1.03, 6.68], [-5.36, 7.25, 7.58], [-7.14, 5.79, 8.15], [-5.36, -1.35, 9.58], [-7.14, 4.76, 10.34], [-5.36, 6.14, 11.09], [-7.14, -1.02, 12.45], [-5.36, 7.16, 13.2], [-7.14, 5.79, 13.95], [-5.36, -1.37, 15.33], [-7.14, 4.77, 16.08], [-5.36, 6.14, 16.83], [-7.14, -1.02, 18.2], [-5.36, 7.16, 18.95], [-7.14, 5.79, 19.7], [-5.36, -1.37, 21.07], [-7.14, 4.77, 21.82], [-5.36, 6.14, 22.57], [-7.14, -1.01, 23.94], [-5.35, 7.15, 24.7], [-7.14, 5.79, 25.41], [-5.37, -1.35, 26.86], [-7.14, 4.79, 27.49], [-5.4, 6.09, 28.28], [-3.57, 3.74, 6.68], [-1.79, 2.48, 7.58], [-3.57, 1.02, 8.15], [-1.79, 3.42, 9.58], [-3.57, -0.01, 10.34], [-1.79, 1.37, 11.09], [-3.57, 3.75, 12.45], [-1.79, 2.39, 13.2], [-3.57, 1.02, 13.95], [-1.79, 3.4, 15.33], [-3.57, 0.0, 16.08], [-1.79, 1.37, 16.83], [-3.57, 3.75, 18.2], [-1.79, 2.39, 18.95], [-3.57, 1.02, 19.7], [-1.79, 3.4, 21.07], [-3.57, 0.0, 21.82], [-1.79, 1.37, 22.57], [-3.57, 3.75, 23.96], [-1.79, 2.38, 24.71], [-3.58, 1.01, 25.46], [-1.79, 3.41, 26.87], [-3.58, 0.01, 27.57], [-1.79, 1.31, 28.24], [-3.57, -1.03, 6.68], [-1.79, 7.25, 7.58], [-3.57, 5.79, 8.15], [-1.79, 8.19, 9.58], [-3.57, 4.76, 10.34], [-1.79, 6.14, 11.09], [-3.57, -1.02, 12.45], [-1.79, 7.16, 13.2], [-3.57, 5.79, 13.95], [-1.79, 8.17, 15.33], [-3.57, 4.77, 16.08], [-1.79, 6.14, 16.83], [-3.57, -1.02, 18.2], [-1.79, 7.16, 18.95], [-3.57, 5.79, 19.7], [-1.79, 8.17, 21.07], [-3.57, 4.77, 21.82], [-1.79, 6.14, 22.57], [-3.57, -1.02, 23.95], [-1.78, 7.15, 24.72], [-3.58, 5.78, 25.46], [-1.78, 8.18, 26.88], [-3.59, 4.79, 27.58], [-1.77, 6.05, 28.29], [-0.0, 3.74, 6.68], [-12.5, -2.29, 7.58], [-0.0, 1.02, 8.15], [-12.5, -1.35, 9.58], [-0.0, 9.53, 10.34], [-12.5, -3.4, 11.09], [0.0, 3.75, 12.45], [-12.5, -2.39, 13.2], [0.0, 1.02, 13.95], [-12.5, -1.37, 15.33], [0.0, 0.0, 16.08], [-12.5, -3.4, 16.83], [0.0, 3.75, 18.2], [-12.5, -2.39, 18.95], [0.0, 1.02, 19.7], [-12.5, -1.37, 21.07], [0.0, 0.0, 21.82], [-12.5, -3.4, 22.57], [-0.0, 3.75, 23.95], [-12.5, -2.39, 24.7], [-14.28, -3.77, 25.46], [-12.48, -1.37, 26.85], [-14.28, 4.77, 27.58], [-12.45, -3.49, 28.28], [-0.0, 8.51, 6.68], [-12.5, 2.48, 7.58], [-0.0, 5.79, 8.15], [-12.5, 3.42, 9.58], [-0.0, 4.76, 10.34], [-12.5, 1.37, 11.09], [0.0, 8.52, 12.45], [-12.5, 2.39, 13.2], [0.0, 5.79, 13.95], [-12.5, 3.4, 15.33], [0.0, 4.77, 16.08], [-12.5, 1.37, 16.83], [0.0, 8.52, 18.2], [-12.5, 2.39, 18.95], [0.0, 5.79, 19.7], [-12.5, 3.4, 21.07], [0.0, 4.77, 21.82], [-12.5, 1.37, 22.57], [-0.0, 8.52, 23.96], [-12.5, 2.38, 24.7], [-14.28, 1.01, 25.46], [-12.48, 3.41, 26.86], [-14.28, 0.0, 27.58], [-12.47, 1.27, 28.28], [-13.85, -2.91, 39.4], [-13.85, 3.94, 39.12], [-13.84, -0.22, 39.13], [-1.64, 6.63, 39.19], [-11.77, 1.87, 39.18], [-13.86, -4.45, 36.32], [-13.84, -1.34, 36.32], [-1.08, 6.65, 36.31], [-12.32, 1.88, 36.31], [-11.47, -0.51, 34.85], [-1.94, 4.26, 34.88], [-2.59, 6.64, 33.37], [-10.52, 1.82, 33.43], [-13.88, 3.53, 33.25], [-13.97, 0.37, 33.09], [-3.61, -0.79, 30.18], [-12.26, 2.02, 30.92], [-0.22, 8.81, 30.2], [-0.06, 4.05, 30.21], [-1.93, 6.58, 30.79], [-9.09, 1.86, 39.4], [-9.09, -0.83, 39.12], [-9.08, 4.55, 39.13], [-11.16, -2.91, 39.19], [-7.01, 6.64, 39.18], [-9.09, 0.32, 36.32], [-9.08, 3.43, 36.32], [-10.61, -2.89, 36.31], [-7.56, 6.65, 36.31], [-6.71, 4.26, 34.85], [-11.47, 4.26, 34.88], [-12.39, -2.92, 33.61], [-5.57, 6.68, 33.73], [-9.06, -1.39, 33.39], [-9.09, 4.94, 33.3], [-11.9, -2.57, 30.78], [-6.2, 6.4, 30.96], [-10.06, -0.23, 30.67], [-10.41, 4.03, 29.98], [-9.08, 6.46, 30.93], [-4.32, 6.63, 39.4], [-4.33, 3.94, 39.12], [-4.32, -0.22, 39.13], [-6.4, 1.86, 39.19], [-2.25, 1.87, 39.18], [-4.33, 5.09, 36.32], [-4.32, -1.34, 36.32], [-5.85, 1.88, 36.31], [-2.79, 1.88, 36.31], [-1.94, -0.51, 34.85], [-6.71, -0.51, 34.88], [-7.4, 1.85, 33.3], [-1.07, 1.89, 33.66], [-4.36, 3.44, 33.14], [-4.31, 0.3, 33.02], [-7.44, 3.81, 29.93], [-1.97, 1.79, 30.92], [-3.6, 4.24, 30.26], [-7.17, -0.53, 30.05], [-5.92, 1.82, 31.0]], "relaxed_positions_A": [[-10.72, 3.74, 6.68], [-8.93, 2.48, 7.58], [-10.72, 1.02, 8.15], [-8.93, 3.42, 9.58], [-10.72, -0.01, 10.34], [-8.93, 1.37, 11.09], [-10.71, 3.75, 12.45], [-8.93, 2.39, 13.2], [-10.71, 1.02, 13.95], [-8.93, 3.4, 15.33], [-10.71, 0.0, 16.08], [-8.93, 1.37, 16.83], [-10.71, 3.75, 18.2], [-8.93, 2.39, 18.95], [-10.71, 1.02, 19.7], [-8.93, 3.4, 21.07], [-10.71, 0.0, 21.82], [-8.93, 1.37, 22.57], [-10.72, 3.75, 23.93], [-8.93, 2.38, 24.67], [-10.71, 1.03, 25.42], [-8.93, 3.41, 26.77], [-10.69, 0.03, 27.52], [-8.93, 1.41, 28.3], [-10.72, -1.03, 6.68], [-8.93, -2.29, 7.58], [-10.72, 5.79, 8.15], [-8.93, -1.35, 9.58], [-10.72, 4.76, 10.34], [-8.93, 6.14, 11.09], [-10.71, -1.02, 12.45], [-8.93, -2.39, 13.2], [-10.71, 5.79, 13.95], [-8.93, -1.37, 15.33], [-10.71, 4.77, 16.08], [-8.93, 6.14, 16.83], [-10.71, -1.02, 18.2], [-8.93, -2.39, 18.95], [-10.71, 5.79, 19.7], [-8.93, -1.37, 21.07], [-10.71, 4.77, 21.82], [-8.93, 6.14, 22.57], [-10.72, -1.01, 23.94], [-8.93, -2.38, 24.67], [-10.71, 5.8, 25.4], [-8.92, -1.31, 26.8], [-10.7, 4.78, 27.47], [-8.91, 6.11, 28.19], [-7.14, 3.74, 6.68], [-5.36, 2.48, 7.58], [-7.14, 1.02, 8.15], [-5.36, 3.42, 9.58], [-7.14, -0.01, 10.34], [-5.36, 1.37, 11.09], [-7.14, 3.75, 12.45], [-5.36, 2.39, 13.2], [-7.14, 1.02, 13.95], [-5.36, 3.4, 15.33], [-7.14, 0.0, 16.08], [-5.36, 1.37, 16.83], [-7.14, 3.75, 18.2], [-5.36, 2.39, 18.95], [-7.14, 1.02, 19.7], [-5.36, 3.4, 21.07], [-7.14, 0.0, 21.82], [-5.36, 1.37, 22.57], [-7.14, 3.75, 23.93], [-5.36, 2.37, 24.71], [-7.14, 1.03, 25.43], [-5.37, 3.4, 26.85], [-7.16, 0.03, 27.52], [-5.37, 1.31, 28.37], [-7.14, -1.03, 6.68], [-5.36, 7.25, 7.58], [-7.14, 5.79, 8.15], [-5.36, -1.35, 9.58], [-7.14, 4.76, 10.34], [-5.36, 6.14, 11.09], [-7.14, -1.02, 12.45], [-5.36, 7.16, 13.2], [-7.14, 5.79, 13.95], [-5.36, -1.37, 15.33], [-7.14, 4.77, 16.08], [-5.36, 6.14, 16.83], [-7.14, -1.02, 18.2], [-5.36, 7.16, 18.95], [-7.14, 5.79, 19.7], [-5.36, -1.37, 21.07], [-7.14, 4.77, 21.82], [-5.36, 6.14, 22.57], [-7.14, -1.01, 23.94], [-5.36, 7.15, 24.7], [-7.15, 5.8, 25.4], [-5.39, -1.35, 26.85], [-7.15, 4.77, 27.46], [-5.4, 6.06, 28.24], [-3.57, 3.74, 6.68], [-1.79, 2.48, 7.58], [-3.57, 1.02, 8.15], [-1.79, 3.42, 9.58], [-3.57, -0.01, 10.34], [-1.79, 1.37, 11.09], [-3.57, 3.75, 12.45], [-1.79, 2.39, 13.2], [-3.57, 1.02, 13.95], [-1.79, 3.4, 15.33], [-3.57, 0.0, 16.08], [-1.79, 1.37, 16.83], [-3.57, 3.75, 18.2], [-1.79, 2.39, 18.95], [-3.57, 1.02, 19.7], [-1.79, 3.4, 21.07], [-3.57, 0.0, 21.82], [-1.79, 1.37, 22.57], [-3.57, 3.74, 23.95], [-1.79, 2.38, 24.71], [-3.58, 1.0, 25.46], [-1.79, 3.4, 26.85], [-3.59, -0.03, 27.59], [-1.8, 1.28, 28.24], [-3.57, -1.03, 6.68], [-1.79, 7.25, 7.58], [-3.57, 5.79, 8.15], [-1.79, 8.19, 9.58], [-3.57, 4.76, 10.34], [-1.79, 6.14, 11.09], [-3.57, -1.02, 12.45], [-1.79, 7.16, 13.2], [-3.57, 5.79, 13.95], [-1.79, 8.17, 15.33], [-3.57, 4.77, 16.08], [-1.79, 6.14, 16.83], [-3.57, -1.02, 18.2], [-1.79, 7.16, 18.95], [-3.57, 5.79, 19.7], [-1.79, 8.17, 21.07], [-3.57, 4.77, 21.82], [-1.79, 6.14, 22.57], [-3.57, -1.02, 23.95], [-1.79, 7.14, 24.72], [-3.58, 5.78, 25.46], [-1.8, 8.17, 26.86], [-3.59, 4.76, 27.57], [-1.78, 6.04, 28.29], [-0.0, 3.74, 6.68], [-12.5, -2.29, 7.58], [-0.0, 1.02, 8.15], [-12.5, -1.35, 9.58], [-0.0, 9.53, 10.34], [-12.5, -3.4, 11.09], [0.0, 3.75, 12.45], [-12.5, -2.39, 13.2], [0.0, 1.02, 13.95], [-12.5, -1.37, 15.33], [0.0, 0.0, 16.08], [-12.5, -3.4, 16.83], [0.0, 3.75, 18.2], [-12.5, -2.39, 18.95], [0.0, 1.02, 19.7], [-12.5, -1.37, 21.07], [0.0, 0.0, 21.82], [-12.5, -3.4, 22.57], [-0.0, 3.75, 23.95], [-12.5, -2.39, 24.7], [-14.28, -3.76, 25.45], [-12.47, -1.36, 26.85], [-14.29, 4.75, 27.56], [-12.48, -3.5, 28.25], [-0.0, 8.51, 6.68], [-12.5, 2.48, 7.58], [-0.0, 5.79, 8.15], [-12.5, 3.42, 9.58], [-0.0, 4.76, 10.34], [-12.5, 1.37, 11.09], [0.0, 8.52, 12.45], [-12.5, 2.39, 13.2], [0.0, 5.79, 13.95], [-12.5, 3.4, 15.33], [0.0, 4.77, 16.08], [-12.5, 1.37, 16.83], [0.0, 8.52, 18.2], [-12.5, 2.39, 18.95], [0.0, 5.79, 19.7], [-12.5, 3.4, 21.07], [0.0, 4.77, 21.82], [-12.5, 1.37, 22.57], [-0.0, 8.51, 23.95], [-12.51, 2.38, 24.7], [-14.29, 1.01, 25.46], [-12.49, 3.4, 26.83], [-14.27, -0.02, 27.58], [-12.48, 1.3, 28.29], [-13.85, -2.76, 39.38], [-13.86, 4.09, 39.1], [-13.85, -0.07, 39.1], [-1.64, 6.78, 39.16], [-11.78, 2.02, 39.16], [-13.86, -4.3, 36.3], [-13.85, -1.19, 36.3], [-1.09, 6.8, 36.29], [-12.32, 2.03, 36.28], [-11.48, -0.36, 34.82], [-1.95, 4.41, 34.85], [-2.59, 6.77, 33.35], [-10.47, 2.01, 33.53], [-13.87, 3.58, 33.18], [-13.95, 0.49, 33.06], [-3.63, -0.83, 30.19], [-12.05, 1.97, 31.0], [-0.17, 8.75, 30.18], [-0.07, 4.09, 30.23], [-1.89, 6.53, 30.78], [-9.09, 2.01, 39.38], [-9.1, -0.68, 39.1], [-9.09, 4.7, 39.1], [-11.17, -2.76, 39.16], [-7.02, 6.79, 39.16], [-9.1, 0.47, 36.3], [-9.09, 3.58, 36.3], [-10.61, -2.74, 36.29], [-7.56, 6.8, 36.28], [-6.71, 4.41, 34.82], [-11.47, 4.41, 34.85], [-12.39, -2.74, 33.67], [-5.59, 6.83, 33.75], [-9.04, -1.06, 33.02], [-9.07, 5.29, 33.35], [-11.94, -2.9, 30.82], [-5.98, 6.56, 30.88], [-10.52, -0.48, 30.12], [-10.39, 4.05, 29.94], [-8.95, 6.48, 30.83], [-4.33, 6.78, 39.38], [-4.33, 4.09, 39.1], [-4.33, -0.07, 39.1], [-6.4, 2.01, 39.16], [-2.26, 2.02, 39.16], [-4.34, 5.24, 36.3], [-4.32, -1.19, 36.3], [-5.85, 2.03, 36.29], [-2.8, 2.03, 36.28], [-1.95, -0.36, 34.82], [-6.71, -0.36, 34.85], [-7.39, 1.98, 33.26], [-1.08, 2.02, 33.66], [-4.28, 3.55, 33.17], [-4.29, 0.47, 32.95], [-7.35, 3.96, 29.93], [-1.87, 1.81, 30.87], [-3.61, 4.21, 30.28], [-7.34, -0.5, 30.1], [-6.0, 1.82, 30.94]], "largest_force_eV_per_A": 0.076}, "notes_on_the_results": {"warnings": ["Alone, the slab of FeSe₂ has states deep in its gap, as a face that isn't fully reconstructed does. Its bare levels, the dipole and the work may therefore be far from a real surface's, and so may the line-up where the crystals hardly bond.", "The Fermi level has reached r²SCAN's own valence band, whose carriers hold it back, so the barriers are less sure. The edges are read just behind the relaxed atoms.", "The joined cell has rearranged, moving an atom of Au in AuSn₄ by 2.8 Å, and another search could end elsewhere.", "In the joined cell, through much of the slab of AuSn₄, some distances between neighbours have changed by about 0.3 Å beyond any strain, so it may no longer have the structure that is named.", "The comparison with measurements had no search of the whole zone, and took every spin–orbit shift from r²SCAN, so it doesn't test how the edges of FeSe₂ are found here."]}, "run_times": ["structure search with the learned potential PET-MAD and D3 (252 atoms): 607 s on 16 vCPUs (AMD EPYC).", "r²SCAN+rVV10 potentials and edges of a bulk crystal in our DFT code (6 atoms): 6 s on 16 vCPUs (AMD EPYC).", "HSE06 band edges of a bulk crystal in our DFT code (6 atoms): 12 s on 16 vCPUs (AMD EPYC).", "r²SCAN+rVV10 relaxation of a slab in our DFT code, 3 runs (60 to 252 atoms): 127 to 2,722 s each on 16 vCPUs (AMD EPYC).", "r²SCAN+rVV10 single point of a slab in our DFT code (252 atoms): 353 s on 60 vCPUs (Intel Xeon).", "r²SCAN+rVV10 single point of a slab in our DFT code, 2 runs (60 to 192 atoms): 75 to 225 s each on 16 vCPUs (AMD EPYC).", "HSE06 band edges of FeSe₂, at listed points and over the zone, in our DFT code (6 atoms): 11 s on 16 vCPUs (AMD EPYC)."]}